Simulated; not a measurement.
{"material": "P2₁/c La₂SiO₅(100) on R-3m BaTiF₆(10-10)", "family": "junctions of semiconductors and insulators", "design": {"substrate": "BaTiF6", "film": "La2SiO5", "fit": 1}, "method": "One abrupt interface between two stoichiometric slabs in vacuum, at 0 K, with the film strained to the substrate. Indices are on the axes of each space group's standard setting. Each crystal was relaxed beforehand in r²SCAN+rVV10 in VASP. The learned potential PET-MAD ranked its faces and endings, and with D3 chose the arrangement, and but for magnetic metals and some other magnets set the film's thinning and inner displacements and each slab's far face, which DFT holds as they are. r²SCAN+rVV10 in our DFT code (PAW, 480 eV, dipole correction) relaxed up to 6 Å on each side of the interface, and the same atoms of each slab alone, for up to three pairs of endings. The values are those of the pair with the highest work of separation less the cost of its two cuts, which is the potential's less what the bare slabs gain in DFT. Band edges are those of the unstrained bulk crystals in HSE06, plus any spin–orbit shift from r²SCAN in VASP, lined up by the atoms' potentials in each slab's middle, and followed to the interface along any field there.", "check_against_measurements": {"summary": "The valence offsets were compared with published measurements on 103 pairs, whatever face was measured, and the conduction offsets on 40, many of them derived from measured gaps. They were 0.91 and 0.93 eV off (root mean square). Half of the valence offsets were within 0.38 eV, but 19 missed by over 1 eV, and the worst by 3.9 eV. Sorted afterwards, those with a face that is said to be made neutral by a partly filled plane, or with a warning of a field, did no better than predicting no change, and those with a gap of over 6 eV were about 1.2 eV off. The work and the dipole are unchecked. About a fifth of the library was added after this comparison: most of its magnets, ordered alloys and semimetals, every crystal of over 24 atoms, and those with Pr, Nd or a noble gas.", "properties": {"valence offset": {"bar": "missed, with a mean error in a change of 0.92 eV, against a bar of 0.35 and 1.76 for predicting no change", "least_change_taken_as_resolved": "0.95 eV"}, "conduction offset": {"bar": "missed, with a mean error in a change of 0.70 eV, against a bar of 0.35 and 1.42 for predicting no change", "least_change_taken_as_resolved": "0.95 eV"}}}, "warnings": ["Only those faces of La₂SiO₅ that have small cells were tried, so it may have one of lower energy.", "Nothing tests how far the two crystals would react in time, or whether this interface could be grown. Other faces, endings or oxygen contents can give very different values."], "caution": "Some of these results are doubtful; see the notes after them.", "substrate": {"formula": "BaTiF6", "space_group": "R-3m", "lattice_lengths_A": [7.346, 7.346, 7.177], "face": "(10-10)", "cells_in_the_ending": 1, "outer_planes_before_relaxing": "F, F₂ at 0.7 Å, BaTi at 1.5 Å, F₃ at 2.2 Å (the cut goes through a plane of F₃, and leaves it partly filled, with F)", "on_the_relaxed_bare_face": "each element's outermost atom lies at a depth of 0.0 Å for F, 1.3 Å for Ti and 1.6 Å for Ba", "hse06_gap_eV": 6.64, "r2scan_rvv10_gap_without_spin_orbit_coupling_eV": 4.98, "spin_orbit_coupling_included": true, "bare_ionisation_energy_eV": 10.59, "bare_electron_affinity_eV": 3.95}, "film": {"formula": "La2SiO5", "space_group": "P2_1/c", "lattice_lengths_A": [9.279, 7.502, 7.012], "face": "(100)", "cells_in_the_ending": 1, "outer_planes_before_relaxing": "La₂O₂, O₂ at 0.4 Å, Si₂O₂ at 1.0 Å, O₄ at 2.6 Å", "on_the_relaxed_bare_face": "each element's outermost atom lies at a depth of 0.0 Å for O, 0.1 Å for La and 0.6 Å for Si", "note": "The lattice lengths are the unstrained crystal's, and the bare levels the strained film's.", "hse06_gap_eV": 6.24, "r2scan_rvv10_gap_without_spin_orbit_coupling_eV": 5.07, "spin_orbit_coupling_included": true, "bare_ionisation_energy_eV": 6.11, "bare_electron_affinity_eV": -0.14}, "fit": "1 cell of La₂SiO₅(100) on 1 of BaTiF₆(10-10), with [001] along [0001], in 52.7 Å² and 168 atoms; the film is strained by +2.4% and −2.1% in the plane and +0.0% along its normal", "values": {"valence_offset_eV": 3.52, "conduction_offset_eV": 3.13, "work_of_separation_J_per_m2": 0.52, "shortest_distance_across_A": 2.62, "interface_dipole_eV": -0.96, "alignment": "staggered (type II), with the lower conduction edge in BaTiF₆ and the higher valence edge in La₂SiO₅"}, "standard_errors": {}, "definitions": {"valence_offset_eV": "The film's valence edge less the substrate's.", "conduction_offset_eV": "The film's conduction edge less the substrate's.", "work_of_separation_J_per_m2": "The energy to part the interface into two relaxed slabs, with the film still strained.", "shortest_distance_across_A": "The shortest distance between an atom of the substrate and one of the film.", "interface_dipole_eV": "How far joining raises the film's levels against the substrate's, from where a common vacuum level puts them."}, "search": ["the learned potential PET-MAD, with D3's dispersion, relaxed 32 placings, and has a work of separation of 0.68 J/m² for this one", "BaTiF₆ ends, before relaxing and in one cell of its face, in F, F₂ at 0.7 Å, BaTi at 1.5 Å, F₃ at 2.2 Å (the cut goes through a plane of F₃, and leaves it partly filled, with F)", "La₂SiO₅ ends, before relaxing and in one cell of its face, in La₂O₂, O₂ at 0.4 Å, Si₂O₂ at 1.0 Å, O₄ at 2.6 Å"], "other_endings": [], "bonding": "shortest distance across 2.62 Å (La–F, the film's atom first); contacts within 1.17 times their covalent radii and 0.7 Å of both atoms' shortest: La–F 3.8 per nm² at 2.62–2.64 Å, O–Ba 3.8 per nm² at 2.69–3.16 Å", "structure": {"cell_A": [[7.177, 0.0, 0.0], [0.0, 7.346, 0.0], [0.0, 0.0, 60.48]], "symbols": "F F F Ba Ti F F F F F F Ba Ti F F F F F F Ba Ti F F F F F F Ba Ti F F F F F F Ba Ti F F F F F F Ba Ti F F F F F F Ba Ti F F F F F F Ba Ti F F F F F F Ba Ti F F F O O La La O O Si Si O O O O O O La La La La O O O O O O Si Si O O La La O O O O La La O O Si Si O O O O O O La La La La O O O O O O Si Si O O La La O O O O La La O O Si Si O O O O O O La La La La O O O O O O Si Si O O La La O O", "substrate_atoms": 72, "positions_from_the_learned_potential_A": [[4.72, 0.0, 7.46], [7.17, 1.25, 8.12], [0.01, 6.11, 8.12], [2.39, 0.0, 9.07], [6.0, 0.0, 8.78], [7.14, 3.68, 9.63], [4.88, 6.01, 9.6], [4.88, 1.34, 9.6], [2.31, 4.94, 10.16], [2.31, 2.41, 10.16], [7.06, 0.0, 10.38], [4.8, 3.68, 11.04], [1.18, 3.68, 10.98], [2.44, 0.0, 11.7], [0.13, 2.38, 11.82], [0.13, 4.97, 11.82], [4.7, 1.29, 12.43], [4.7, 6.06, 12.43], [2.38, 3.68, 12.43], [7.16, 0.0, 13.12], [3.59, 7.35, 13.2], [4.85, 3.67, 13.81], [2.46, 6.05, 13.93], [2.46, 1.29, 13.93], [7.11, 4.97, 14.56], [7.11, 2.38, 14.56], [4.72, 7.35, 14.68], [2.39, 3.67, 15.3], [5.98, 3.67, 15.3], [0.07, 7.35, 15.93], [4.85, 2.38, 16.05], [4.85, 4.97, 16.05], [2.33, 1.29, 16.68], [2.33, 6.05, 16.68], [7.11, 3.67, 16.8], [4.78, 7.35, 17.42], [1.2, 7.35, 17.42], [2.46, 3.67, 18.05], [0.07, 6.05, 18.17], [0.07, 1.29, 18.17], [4.72, 4.97, 18.8], [4.72, 2.38, 18.8], [2.33, 7.35, 18.92], [0.0, 3.67, 19.55], [3.59, 3.67, 19.55], [4.85, 7.35, 20.17], [2.46, 2.38, 20.29], [2.46, 4.97, 20.29], [7.11, 1.29, 20.92], [7.11, 6.05, 20.92], [4.72, 3.67, 21.04], [2.38, 0.0, 21.6], [5.98, 7.34, 21.64], [0.02, 3.64, 22.6], [4.83, 6.04, 22.34], [4.86, 1.26, 22.46], [2.22, 5.02, 23.17], [2.31, 2.42, 23.09], [7.08, 7.32, 23.17], [4.77, 3.71, 23.69], [1.27, 3.66, 24.0], [2.5, 0.09, 24.37], [0.23, 2.36, 24.92], [0.12, 4.86, 24.92], [4.81, 1.42, 25.35], [4.71, 6.12, 24.97], [2.57, 3.66, 25.32], [0.06, 7.29, 25.93], [3.62, 0.08, 25.84], [2.52, 6.05, 26.57], [2.49, 1.24, 26.69], [4.77, 6.98, 27.27], [0.21, 4.13, 53.01], [3.8, 4.49, 53.02], [0.12, 1.78, 53.0], [3.71, 6.84, 53.0], [2.48, 2.0, 52.98], [6.07, 6.62, 52.99], [0.03, 5.6, 52.39], [3.62, 3.02, 52.4], [4.95, 2.02, 52.38], [1.37, 6.59, 52.38], [6.98, 5.34, 50.75], [3.4, 3.29, 50.75], [0.17, 1.62, 50.76], [3.75, 7.0, 50.76], [4.98, 1.55, 49.89], [1.4, 7.07, 49.89], [1.11, 3.46, 49.61], [4.69, 5.16, 49.61], [5.99, 3.37, 48.73], [2.4, 5.24, 48.73], [6.24, 7.15, 48.69], [2.65, 1.47, 48.69], [1.21, 2.97, 47.16], [4.8, 5.65, 47.16], [6.05, 6.73, 47.12], [2.46, 1.89, 47.13], [3.74, 2.74, 46.56], [0.15, 5.88, 46.56], [6.16, 3.56, 46.32], [2.56, 5.06, 46.32], [5.82, 0.64, 46.15], [2.22, 0.64, 46.15], [4.46, 4.31, 44.54], [0.86, 4.31, 44.54], [4.11, 1.39, 44.37], [0.53, 7.24, 44.37], [6.53, 2.2, 44.13], [2.95, 6.42, 44.14], [4.22, 5.57, 43.57], [0.63, 3.05, 43.57], [1.88, 1.98, 43.53], [5.47, 6.64, 43.53], [4.02, 5.18, 41.99], [0.43, 3.44, 41.99], [4.28, 1.54, 41.96], [0.69, 7.08, 41.95], [1.98, 1.56, 41.07], [5.57, 7.07, 41.07], [5.26, 3.39, 40.84], [1.67, 5.23, 40.83], [2.96, 3.41, 39.95], [6.55, 5.21, 39.94], [3.22, 7.11, 39.92], [6.81, 1.51, 39.92], [5.36, 2.97, 38.37], [1.77, 5.65, 38.37], [3.02, 6.73, 38.33], [6.6, 1.89, 38.33], [0.71, 2.74, 37.77], [4.3, 5.88, 37.77], [3.13, 3.56, 37.53], [6.71, 5.06, 37.53], [2.78, 0.64, 37.36], [6.37, 0.64, 37.36], [1.43, 4.31, 35.75], [5.01, 4.31, 35.75], [1.08, 1.39, 35.58], [4.67, 7.24, 35.58], [3.5, 2.2, 35.34], [7.09, 6.42, 35.34], [1.19, 5.57, 34.78], [4.78, 3.05, 34.78], [6.02, 1.98, 34.74], [2.44, 6.64, 34.74], [0.96, 5.16, 33.22], [4.6, 3.5, 33.24], [1.24, 1.52, 33.2], [4.84, 7.02, 33.18], [6.13, 1.46, 32.32], [2.55, 7.12, 32.15], [2.23, 3.4, 32.08], [5.81, 5.19, 31.99], [7.07, 3.27, 31.14], [3.48, 5.2, 31.2], [0.2, 7.01, 31.06], [3.85, 1.73, 31.35], [2.29, 2.84, 29.6], [5.84, 5.6, 29.53], [0.01, 6.57, 29.46], [3.58, 1.8, 29.69], [4.82, 2.6, 29.0], [1.11, 5.44, 28.98], [7.16, 3.08, 28.91], [3.49, 5.35, 28.87], [7.15, 0.57, 28.57], [3.2, 0.25, 29.47]], "relaxed_positions_A": [[4.72, 0.0, 7.46], [7.17, 1.25, 8.12], [0.01, 6.11, 8.12], [2.39, 0.0, 9.07], [6.0, 0.0, 8.78], [7.14, 3.68, 9.63], [4.88, 6.01, 9.6], [4.88, 1.34, 9.6], [2.31, 4.94, 10.16], [2.31, 2.41, 10.16], [7.06, 0.0, 10.38], [4.8, 3.68, 11.04], [1.18, 3.68, 10.98], [2.44, 0.0, 11.7], [0.13, 2.38, 11.82], [0.13, 4.97, 11.82], [4.7, 1.29, 12.43], [4.7, 6.06, 12.43], [2.38, 3.68, 12.43], [7.16, 0.0, 13.12], [3.59, 7.35, 13.2], [4.85, 3.67, 13.81], [2.46, 6.05, 13.93], [2.46, 1.29, 13.93], [7.11, 4.97, 14.56], [7.11, 2.38, 14.56], [4.72, 7.35, 14.68], [2.39, 3.67, 15.3], [5.98, 3.67, 15.3], [0.07, 7.35, 15.93], [4.85, 2.38, 16.05], [4.85, 4.97, 16.05], [2.33, 1.29, 16.68], [2.33, 6.05, 16.68], [7.11, 3.67, 16.8], [4.78, 7.35, 17.42], [1.2, 7.35, 17.42], [2.46, 3.67, 18.05], [0.07, 6.05, 18.17], [0.07, 1.29, 18.17], [4.72, 4.97, 18.8], [4.72, 2.38, 18.8], [2.33, 7.35, 18.92], [0.0, 3.67, 19.55], [3.59, 3.67, 19.55], [4.85, 7.35, 20.17], [2.46, 2.38, 20.29], [2.46, 4.97, 20.29], [7.11, 1.29, 20.92], [7.11, 6.05, 20.92], [4.72, 3.67, 21.04], [2.38, -0.0, 21.65], [5.98, 7.34, 21.67], [0.05, 3.68, 22.48], [4.82, 6.02, 22.3], [4.86, 1.27, 22.44], [2.25, 5.01, 23.11], [2.32, 2.42, 22.99], [7.08, 7.29, 23.18], [4.82, 3.7, 23.71], [1.28, 3.65, 23.93], [2.58, 0.08, 24.27], [0.23, 2.32, 24.75], [0.13, 4.84, 24.86], [4.87, 1.41, 25.32], [4.78, 6.12, 24.91], [2.57, 3.62, 25.23], [0.13, 7.3, 26.07], [3.67, 0.06, 25.77], [2.54, 6.03, 26.45], [2.51, 1.23, 26.55], [4.76, 6.94, 27.21], [0.0, 4.38, 53.05], [3.59, 4.74, 53.06], [-0.09, 2.03, 53.04], [3.5, 7.09, 53.04], [2.27, 2.25, 53.02], [5.86, 6.86, 53.03], [-0.18, 5.85, 52.43], [3.41, 3.27, 52.44], [4.74, 2.27, 52.42], [1.16, 6.84, 52.41], [6.77, 5.59, 50.79], [3.19, 3.54, 50.79], [-0.05, 1.86, 50.8], [3.54, 7.25, 50.8], [4.77, 1.8, 49.93], [1.18, 7.32, 49.93], [0.89, 3.71, 49.65], [4.48, 5.41, 49.65], [5.78, 3.62, 48.77], [2.19, 5.49, 48.77], [6.03, 7.4, 48.73], [2.44, 1.72, 48.73], [1.0, 3.22, 47.2], [4.59, 5.9, 47.2], [5.84, 6.98, 47.16], [2.25, 2.14, 47.16], [3.53, 2.99, 46.6], [-0.06, 6.13, 46.6], [5.95, 3.81, 46.36], [2.35, 5.31, 46.36], [5.61, 0.89, 46.19], [2.01, 0.89, 46.19], [4.25, 4.56, 44.58], [0.65, 4.56, 44.58], [3.9, 1.64, 44.41], [0.32, 7.49, 44.41], [6.32, 2.45, 44.17], [2.74, 6.67, 44.18], [4.01, 5.82, 43.61], [0.42, 3.3, 43.61], [1.67, 2.23, 43.57], [5.26, 6.89, 43.57], [3.81, 5.43, 42.03], [0.22, 3.69, 42.03], [4.07, 1.79, 42.0], [0.48, 7.33, 41.99], [1.77, 1.81, 41.11], [5.36, 7.32, 41.11], [5.05, 3.64, 40.88], [1.46, 5.48, 40.87], [2.75, 3.66, 39.99], [6.34, 5.46, 39.98], [3.01, 7.36, 39.96], [6.59, 1.76, 39.96], [5.15, 3.22, 38.41], [1.56, 5.9, 38.41], [2.81, 6.98, 38.37], [6.39, 2.14, 38.37], [0.5, 2.99, 37.81], [4.09, 6.13, 37.81], [2.92, 3.81, 37.57], [6.5, 5.31, 37.57], [2.57, 0.89, 37.4], [6.16, 0.89, 37.4], [1.22, 4.56, 35.79], [4.8, 4.56, 35.79], [0.87, 1.64, 35.62], [4.46, 7.49, 35.62], [3.29, 2.45, 35.38], [6.88, 6.67, 35.38], [0.98, 5.82, 34.82], [4.57, 3.3, 34.82], [5.81, 2.23, 34.78], [2.23, 6.89, 34.78], [0.76, 5.42, 33.24], [4.39, 3.73, 33.25], [1.02, 1.78, 33.21], [4.63, 7.28, 33.19], [5.91, 1.74, 32.37], [2.34, 7.37, 32.25], [2.03, 3.64, 32.11], [5.61, 5.46, 32.03], [6.86, 3.55, 31.18], [3.26, 5.46, 31.23], [0.03, 7.26, 31.03], [3.63, 1.96, 31.3], [2.06, 3.12, 29.59], [5.63, 5.85, 29.58], [-0.22, 6.85, 29.44], [3.36, 2.07, 29.65], [4.56, 2.95, 28.96], [0.83, 5.78, 28.76], [6.9, 3.37, 28.96], [3.28, 5.58, 28.92], [6.88, 0.87, 28.56], [3.02, 0.54, 29.29]], "largest_force_eV_per_A": 0.065}, "notes_on_the_results": {"warnings": ["BaTiF₆'s bare levels, and so the dipole, are those of its partly filled plane, and may be far from a real surface's. So may the line-up, where the crystals hardly bond."]}, "run_times": ["structure search with the learned potential PET-MAD and D3 (168 atoms): 467 s on 16 vCPUs (AMD EPYC).", "r²SCAN+rVV10 potentials and edges of a bulk crystal in our DFT code, 2 runs (8 to 32 atoms): 5 to 19 s each on 16 vCPUs (AMD EPYC, Intel Xeon).", "HSE06 band edges of a bulk crystal in our DFT code (8 atoms): 7 s on 16 vCPUs (AMD EPYC).", "HSE06 band edges of a bulk crystal in our DFT code (32 atoms): 12 s on 60 vCPUs (AMD EPYC).", "r²SCAN+rVV10 relaxation of a slab in our DFT code, 3 runs (72 to 168 atoms): 76 to 851 s each on 16 vCPUs (AMD EPYC, Intel Xeon).", "r²SCAN+rVV10 single point of a slab in our DFT code, 3 runs (72 to 168 atoms): 44 to 351 s each on 16 vCPUs (AMD EPYC, Intel Xeon)."]}